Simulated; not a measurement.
{"formula": "La2Ir5AlB2", "space_group": "P4/mbm", "property": "Bader charges", "method": {"name": "r²SCAN, with Bader's analysis of the density", "program": "our DFT code", "known_error": "In our tests on over 100 crystals, our DFT code's and VASP's mean charges of an element differed by 0.01 e in the median, and by about 0.3 e at most, in perchlorates, where our DFT code's match a calculation with all the electrons."}, "notes": ["Sites are numbered by element in the order of the structure's list, and are given only where an element's atoms differ by 0.05 e or more.", "A Bader charge is not an oxidation state: in a salt it's usually smaller, and in an alloy it also counts how the atoms share the space.", "Our own script averages the atoms' charges, and gives any maximum of the density on a bond between two like atoms of a non-metal or metalloid to those atoms.", "Electrons between the atoms, as in an electride, count as an atom's unless the density has a maximum there.", "The values leave out spin–orbit coupling."], "values": {"mean_charges_e": {"La": 1.49, "Ir": -0.94, "Al": 1.76, "B": -0.01}, "charges_of_unlike_sites_e": {"Ir1": -0.52, "Ir2": -1.05}, "mean_basin_volumes_Å3": {"La": 16.6, "Ir": 19.7, "Al": 7.5, "B": 7.2}}, "structure": {"cell": {"a": 9.889, "c": 3.146}, "sites": [["La", "4g", 0.1791, 0.6791, 0], ["Ir", "2c", 0, 0.5, 0.5], ["Ir", "8j", 0.067, 0.2244, 0.5], ["Al", "2a", 0, 0, 0], ["B", "4g", 0.3809, 0.8809, 0]], "relaxed_in": "r²SCAN", "starting_structure": "a guess, made by putting other elements into a known structure and scaling its cell"}, "ground_state": {"method": "r²SCAN", "program": "our DFT code", "energy_above_hull_meV_per_atom": 236, "magnetic_order": "none"}, "run_times": {"this_property": ["Our DFT code, r²SCAN single point with Bader charges (20 atoms, 288 k-points): 26 s on 16 vCPUs (Intel Xeon)."]}}